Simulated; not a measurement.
{"property": "ideal tensile strength", "host": "TiN", "host_structure": "rock-salt", "load": "tension along [1 0 0]", "guest": "Si on 1 of 8 Ti sites", "cell": "Ti7SiN8", "series": ["The ideal strength of rock-salt TiN in tension along [1 0 0], with a guest on 1 of 8 Ti sites", "The ideal strength of rock-salt TiN in tension along [1 0 0], by its share of Si on Ti sites"], "definition": "The crystal is stretched along [1 0 0], which is z, with its atoms and the other five stresses relaxed. The x axis is along [0 1 0]. The guests form an ordered, neutral superlattice, whether or not so much would dissolve. Its planes of guests can set the peak, so a random solution's strength may be quite different. The ideal strength is the first peak of the true stress against the engineering strain, along a path that keeps the cell's periodicity and the symmetry that the load leaves. It is an upper bound for a crystal with no defects, and real ones usually fail far below it.", "method": "r²SCAN, PBEsol and RPBE each relaxed the crystal and followed its own path, in VASP 6.6.1 (a patched build), in a cell of 16 atoms with 729 k-points and Methfessel–Paxton smearing of 0.2 eV. All values are from plane waves to 600 eV and the PAW datasets Ti_sv_GW, Si and N_GW_new. Stresses were corrected for the basis's Pulay stress. An optimiser of ours relaxed whatever the load's symmetry leaves free, until what was left should change the stress by about 1% or 0.02 GPa, though a point, even the peak, can be some 6% high where the crystal is about to give way. The highest point was then nudged, within that symmetry, and relaxed again more tightly. A fall of under 2% or 0.12 GPa isn't counted as a peak. The peak is the highest calculated point, so its strain can be off by half a step, and its stress can be about 2% low. The runs had no spin, and at the highest stress a start from parallel moments found no lower state. With no load, the cell was also relaxed from a shake, which found nothing over 0.015 eV lower. The pure host that it's compared with was followed in the same supercell, with only the symmetry of the guest's site, so that it too can give way by a soft phonon that those allow. The pure host's path, on its own usual k-mesh, was tested near its highest stress, and further back if it was unstable there. The test took the phonons by finite displacements (Phonopy), at the 16 wavevectors of a supercell of 32 atoms with 216 k-points, and long waves in every direction from the elastic constants under that stress. It misses instabilities at other wavevectors, and any that has healed by that strain. Wavevectors are in the conventional cell's reciprocal vectors. There is no spin–orbit coupling, zero-point motion or temperature.", "known_errors": "Values of this sort haven't been checked against measurements. In a sample of cases, a finer k-mesh with less smearing moved most peaks by under 1%, but several metals' by up to 7%. Where a curve pauses, the mesh can also decide whether that pause counts as the first peak, and so change the value severalfold. Single points in a second code, our DFT code, on the same structures gave most peak stresses within 2%, and all over 1 GPa within 6%. A metal's first slope is less certain than its peak. In tests of a metal with a guest, the finer mesh moved changes from the pure host of under 20% by up to 2 percentage points, so a smaller change means little.", "peak_stress_GPa": {"r2SCAN": 33.6, "PBEsol": 33.4, "RPBE": 26.3}, "strain_at_the_peak_percent": {"r2SCAN": 13.8, "PBEsol": 11.2, "RPBE": 10.6}, "how_the_path_ends": {"r2SCAN": "The stress falls steeply or the crystal gives way between the peak and a strain of 14.1%.", "PBEsol and RPBE": "The stress passes through a smooth peak."}, "earlier_instability": "Whether a distortion that the path forbids sets in earlier wasn't tested. In r²SCAN, in the pure host, the path becomes unstable at about 7.6% strain and 28.1 GPa, which is 83% of its highest stress of 34.1 in its own cell, by a soft phonon at q = (0.5, 0, -0.5). So the guest's cell may not reach its peak either.", "pure_host_peak_stress_on_the_same_k_points_GPa": {"r2SCAN": 34.0, "PBEsol": 35.5, "RPBE": 28.3}, "agreement_on_the_change": "A method is within 2 percentage points of zero, so the sign is unsure. The methods span 5.7 percentage points, or 118% of their mean size.", "unstrained_crystal": {"space_group": "Fm-3m (225)", "conventional_cell_to_which_the_indices_refer_as_a_mean_over_the_supercell": {"r2SCAN": {"a_ang": 4.201}, "PBEsol": {"a_ang": 4.178}, "RPBE": {"a_ang": 4.246}}, "volume_that_the_guest_adds_good_to_about_1_r2SCAN_ang3": -3.2, "structure_r2SCAN": {"cell_ang": [[4.201, 4.201, 0.0], [-4.201, 0.0, 4.201], [0.0, -4.201, 4.201]], "atoms_ang": ["N 2.101 2.101 2.101", "Ti 2.101 0.000 2.101", "N 0.000 -2.258 4.201", "Ti 0.000 2.101 2.101", "N -2.258 0.000 4.201", "Ti -2.101 -2.101 4.201", "N 0.000 0.000 6.459", "Ti 2.101 2.101 0.000", "N 0.000 0.000 1.943", "Ti 0.000 -2.101 2.101", "N 2.258 0.000 4.201", "Ti -2.101 0.000 2.101", "N 0.000 2.258 4.201", "Ti 0.000 0.000 4.201", "N -2.101 -2.101 6.302", "Si 0.000 0.000 0.000"]}}, "path_r2SCAN": {"columns": ["strain_percent", "stress_GPa", "energy_meV_per_atom", "volume_change_percent", "strain_along_x_percent", "strain_along_y_percent", "the_Ti–N_bond_that_stretches_most_ang"], "rows": ["0.0 | 0.0 | 0.0 | 0.0 | 0.0 | 0.0 | 2.258", "1.0 | 5.17 | 1.6 | 0.6 | -0.2 | -0.2 | 2.281", "2.5 | 11.9 | 9.1 | 1.6 | -0.4 | -0.4 | 2.313", "5.0 | 20.8 | 32.9 | 3.3 | -0.8 | -0.8 | 2.366", "7.5 | 27.1 | 67.2 | 5.0 | -1.2 | -1.2 | 2.418", "10.0 | 31.2 | 108.5 | 6.8 | -1.5 | -1.5 | 2.471", "12.5 | 33.3 | 153.9 | 8.5 | -1.8 | -1.8 | 2.529", "13.8 | 33.6 | 177.1 | 9.3 | -2.0 | -2.0 | 2.608", "14.1 | 27.2 | 179.7 | 9.0 | -2.3 | -2.3 | 2.896"]}, "path_PBEsol_strain_percent_and_stress_GPa": "0.0 0.0; 1.0 5.41; 2.5 12.5; 5.0 21.8; 7.5 28.5; 10.0 32.6; 11.2 33.4; 12.5 32.8; 15.0 29.7", "path_RPBE_strain_percent_and_stress_GPa": "0.0 0.01; 1.0 4.47; 2.5 10.3; 5.0 17.9; 7.5 23.2; 8.8 25.0; 10.0 26.0; 10.6 26.3; 11.2 26.0; 12.5 24.7", "at_the_highest_stress_r2SCAN": {"space_group": "I4/mmm (139)", "stresses_xx_yy_zz_yz_xz_xy_GPa_tension_positive": [0.0, 0.0, 33.6, 0.0, 0.0, 0.0], "bonds_in_the_cell_with_their_lengths_unstrained_and_here_ang": ["2 Ti–N: 2.26 to 2.61", "4 Ti–N: 2.10 to 2.39", "8 Ti–N: 2.11 to 2.39", "2 Si–N: 1.94 to 2.17", "4 Si–N: 1.94 to 1.91", "8 Ti–N: 2.11 to 2.07", "8 Ti–N: 2.10 to 2.06", "4 Ti–N: 2.26 to 2.21", "8 Ti–N: 2.11 to 2.06"], "structure": {"cell_ang": [[4.118, 4.118, 0.0], [-4.118, 0.0, 4.779], [0.0, -4.118, 4.779]], "atoms_ang": ["N 2.059 2.059 2.389", "Ti 2.059 0.000 2.389", "N 0.000 -2.208 4.779", "Ti 0.000 2.059 2.389", "N -2.208 0.000 4.779", "Ti -2.059 -2.059 4.779", "N 0.000 0.000 7.386", "Ti 2.059 2.059 0.000", "N 0.000 0.000 2.171", "Ti 0.000 -2.059 2.389", "N 2.208 0.000 4.779", "Ti -2.059 0.000 2.389", "N 0.000 2.208 4.779", "Ti 0.000 0.000 4.779", "N -2.059 -2.059 7.168", "Si 0.000 0.000 0.000"]}}, "run_times": ["r²SCAN relaxation of the crystal, in VASP, 2 runs (2 atoms): 29 to 165 s each on 16 vCPUs (AMD EPYC).", "r²SCAN relaxations of the crystal with its guest, in VASP (16 atoms): 1,581 s on 32 vCPUs (Intel Xeon).", "r²SCAN relaxations along the path, in VASP, 12 runs (16 atoms): 471 to 2,646 s each on 32 vCPUs (AMD EPYC, Intel Xeon).", "r²SCAN relaxations along the path, in VASP (2 atoms): 440 s on 16 vCPUs (AMD EPYC).", "r²SCAN phonons and stiffness of the unstrained crystal, in VASP (32 atoms): 1,745 s on 32 vCPUs (AMD EPYC).", "r²SCAN phonons and stiffness of the strained crystal, in VASP, 3 runs (32 atoms): 2,077 to 3,383 s each on 32 vCPUs (AMD EPYC, Intel Xeon).", "r²SCAN relaxation of the crystal, in VASP (16 atoms): 122 s on 32 vCPUs (AMD EPYC).", "r²SCAN single point at the peak, and a trial of moments, in VASP (16 atoms): 597 s on 32 vCPUs (AMD EPYC).", "PBEsol relaxation of the crystal, in VASP, 2 runs (16 atoms): 192 to 198 s each on 32 vCPUs (AMD EPYC).", "PBEsol relaxations along the path, in VASP, 4 runs (16 atoms): 1,210 to 1,415 s each on 32 vCPUs (AMD EPYC, Intel Xeon).", "RPBE relaxation of the crystal, in VASP, 2 runs (16 atoms): 113 to 308 s each on 32 vCPUs (AMD EPYC).", "RPBE relaxations along the path, in VASP, 5 runs (16 atoms): 800 to 1,544 s each on 32 vCPUs (AMD EPYC, Intel Xeon)."]}